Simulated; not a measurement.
{"series": "The size of Sb on a site of N in crystals with a gap, at the charge +2", "what_changes": "the host", "about": "These values are gathered from the members' own records, and the series may have further members that aren't given here. A pair of members is compared in the methods that have both. The methods disagree on it if two put it in opposite orders, each by more than any stated margin, and it's otherwise too close to tell if one is within that margin. Signs are counted likewise. A percentage is null where the mean size is within the margin. Agreement between methods doesn't show that they're right.", "quantities": [{"quantity": "the relaxation volume with the Fermi level tied to the conduction band's edge, in Å³", "methods_and_checks": ["Plane-wave PAW DFT, from supercells' stresses, with each method on its own lattice. Against measurements, and as a share of their mean size, HSE06 missed the volumes of 12 dopants in Si, Ge, GaAs and diamond by 20% on average, the pressure shifts of 16 levels in Si, Ge, GaAs and InP by 19%, and the traceless dipoles of 6 defects in Si and diamond by 26%, with every clear sign right. Most of those levels' shifts are largely the band's own. No other host was checked, and so no oxide or nitride."], "members": [{"member": "wurtzite AlN", "HSE06": 35.2, "DD-r²SCAN": 35.2, "r²SCAN": 35.4}, {"member": "wurtzite GaN", "HSE06": 35.7, "DD-r²SCAN": 35.2, "r²SCAN": 35.5}, {"member": "β-Si3N4", "HSE06": 24.7, "DD-r²SCAN": 24.6, "r²SCAN": 25.2}], "agreement": {"margin": 0.7, "all methods": {"on_each_member's_sign": {"agree": 3, "disagree": 0}, "on_each_pair's_order": {"agree": 2, "disagree": 0, "too_close_to_tell": 1}}, "DD-r²SCAN against HSE06": {"on_each_member's_sign": {"agree": 3, "disagree": 0}, "on_each_pair's_order": {"agree": 2, "disagree": 0, "too_close_to_tell": 1}, "mean_difference": -0.2, "mean_absolute_difference_as_percent_of_the_mean_size": 0.6, "mean_absolute_difference_in_changes_between_members_as_percent_of_their_mean_size": 4.5}, "r²SCAN against HSE06": {"on_each_member's_sign": {"agree": 3, "disagree": 0}, "on_each_pair's_order": {"agree": 2, "disagree": 0, "too_close_to_tell": 1}, "mean_difference": 0.167, "mean_absolute_difference_as_percent_of_the_mean_size": 0.9, "mean_absolute_difference_in_changes_between_members_as_percent_of_their_mean_size": 6.4}}}]}